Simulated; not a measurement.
{"property": "segregation of a dopant, solute or vacancy to a planar fault", "host": "InAs", "host_structure": "zinc-blende", "fault": "coherent twin boundary on (1 1 1)", "guest": "Ga on a site of In, neutral", "series": ["Guests on sites of In at the coherent twin boundary on (1 1 1) in zinc-blende InAs"], "definition": "A segregation energy is that of the cell with the guest at a site, less that with it at the reference, 8.4 Å from the fault's middle. A negative one means that the fault binds the guest. The twin is a rotated one, which keeps the crystal's polarity. The record is for this charge alone, which needn't be the stable one.", "method": "r²SCAN, with plane waves and PAW, in a fixed periodic cell of 240 sites, in which the faults lie 18 Å apart and the guest 15.0 Å from its images. The learned potential PET-MAD, which knows no charge, relaxed 20 starts, with the guest or its neighbours pushed off each site. r²SCAN relaxed every atom, from each ideal site, shaken and without symmetry. The plane waves faded out smoothly about a cutoff of 390 eV, with Gaussian smearing of 0.01 eV, and energies are taken to zero width. The k-mesh was 2×2×1, shifted off Γ. The DFT code's search for lower electronic states ran on each final structure, and included magnetic ones. HSE06 and PBEsol repeated the main sites as single points on r²SCAN's structures, at 300 and 300 eV. The structures were scaled by 0.996 for PBEsol, which brings the pure host to that functional's own volume. There is no spin–orbit coupling, and no vibration or temperature. Neighbours are listed out to 3.23 Å, or to 1.22 times the nearest one's distance if that is more.", "known_errors": "No segregation energy has been checked against a measurement. Wider or longer cells moved ten guests' energies by 0.003 eV (3%) on average, and at most by 0.019. A search with about three times the starts, and harder shakes, changed one of 32 cases drawn at random by over 0.01 eV: an interstitial H, by 0.08. None of those guests had a lone pair.", "segregation_energy_on_the_site_nearest_the_fault's_middle_eV": {"r2SCAN": 0.017, "HSE06": 0.015, "PBEsol": 0.015}, "agreement": "The methods agree on the sign. They span 0.002, or 13% of their mean size.", "lowest_site_near_the_fault": {"height_ang": -4.86, "segregation_energy_eV": {"r2SCAN": 0.001, "HSE06": 0.001, "PBEsol": 0.001}}, "sites": [{"height_ang": -1.33, "segregation_energy_eV": {"r2SCAN": 0.017, "HSE06": 0.015, "PBEsol": 0.015}, "r2SCAN": {"without_the_guest": {"stacking": "hexagonal", "neighbours_ang": "3 As at 2.647, 1 As at 2.654", "bader_charge_e": 0.85}, "neighbours_ang": "3 As at 2.499, 1 As at 2.508", "move_off_the_site_ang": 0.0, "bader_charge_e": 0.78, "gap_on_a_mesh_that_misses_the_band_edges_eV": 1.21}}, {"height_ang": 2.21, "segregation_energy_eV": {"r2SCAN": 0.002, "HSE06": 0.001, "PBEsol": 0.001}, "r2SCAN": {"without_the_guest": {"stacking": "cubic", "neighbours_ang": "4 As at 2.645", "bader_charge_e": 0.85}, "neighbours_ang": "4 As at 2.496", "move_off_the_site_ang": 0.0, "bader_charge_e": 0.78, "gap_on_a_mesh_that_misses_the_band_edges_eV": 1.21}}, {"height_ang": -4.86, "segregation_energy_eV": {"r2SCAN": 0.001, "HSE06": 0.001, "PBEsol": 0.001}, "r2SCAN": {"without_the_guest": {"stacking": "cubic", "neighbours_ang": "4 As at 2.645", "bader_charge_e": 0.85}, "neighbours_ang": "4 As at 2.497", "move_off_the_site_ang": 0.0, "bader_charge_e": 0.78, "gap_on_a_mesh_that_misses_the_band_edges_eV": 1.21}}, {"height_ang": 5.73, "segregation_energy_eV": {"r2SCAN": 0.0}, "r2SCAN": {"without_the_guest": {"stacking": "cubic", "neighbours_ang": "4 As at 2.645", "bader_charge_e": 0.84}, "neighbours_ang": "4 As at 2.497", "move_off_the_site_ang": 0.0, "bader_charge_e": 0.77, "gap_on_a_mesh_that_misses_the_band_edges_eV": 1.21}}, {"height_ang": -8.38, "role": "the reference", "stands_at_eV": 0.0, "r2SCAN": {"without_the_guest": {"stacking": "cubic", "neighbours_ang": "4 As at 2.645", "bader_charge_e": 0.84}, "neighbours_ang": "4 As at 2.497", "move_off_the_site_ang": 0.0, "bader_charge_e": 0.77, "gap_on_a_mesh_that_misses_the_band_edges_eV": 1.21}}], "change_in_the_fault's_energy_for_each_percent_of_those_sites_mJ_per_m2": {"about": "It's an estimate for dilute guests spread at random, with no segregation. One part sums the energies on the 3 atomic planes of In nearest the fault, and is uncertain by about 0.1, from the reference alone. The other is from the clean fault's energies in the DFT code under biaxial strains of ±2%, as each per cent changes the lattice by −0.073%, taken as alike along all axes.", "r2SCAN": 0.1, "its_parts": {"from_the_sites": 0.2, "from_the_lattice": -0.1}}, "relaxation_volume_at_the_reference_from_the_cell's_pressure_r2SCAN_ang3": -12.5, "clean_fault_r2SCAN": {"energy_mJ_per_m2": 13.7, "expansion_along_the_normal_ang": 0.008, "volume_for_each_site_ang3": 28.51}, "perfect_crystal_r2SCAN": {"space_group": "F-43m (216)", "unstrained_cell_to_which_the_indices_refer": {"a_ang": 6.109, "b_ang": 6.109, "c_ang": 6.109, "alpha": 90.0, "beta": 90.0, "gamma": 90.0}, "bulk_modulus_at_fixed_shape_and_sites_GPa": 57, "unstrained_gap_eV": 0.09}, "structures_r2SCAN": {"about": "The atoms are those nearest the guest, in Å from it, with z along the fault's normal.", "cell_ang": [[12.959, -7.482, 0.0], [0.0, 14.964, 0.0], [0.0, 0.0, 35.287]], "at_a_height_of_-1.33_ang": ["Ga 0.000 0.000 0.000", "As 2.039 1.178 -0.833", "As -0.001 -2.356 -0.833", "As -2.041 1.178 -0.832", "As -0.001 0.000 2.508", "In 2.134 1.233 -3.489", "In -2.137 1.232 -3.489", "In -0.001 -2.466 -3.489", "In 2.131 3.707 0.005", "In 4.276 -0.007 0.004", "In 2.144 -3.700 0.004", "In -2.145 -3.700 0.005", "In -4.277 -0.008 0.004", "In -2.133 3.708 0.004", "In 2.138 1.235 3.497", "In -0.001 -2.470 3.496", "In -2.140 1.234 3.496"], "at_the_reference": ["Ga 0.000 0.000 0.000", "As -0.001 0.000 2.495", "As 2.039 1.178 -0.830", "As -0.001 -2.356 -0.830", "As -2.041 1.178 -0.830", "In 2.138 -1.234 3.484", "In 2.134 1.231 -3.489", "In -2.140 -1.234 3.484", "In -0.001 2.470 3.484", "In -2.135 1.231 -3.488", "In -0.001 -2.466 -3.488", "In 4.276 -0.004 -0.001", "In 2.135 3.706 0.000", "In -2.142 -3.703 0.001", "In 2.141 -3.703 -0.001", "In -4.278 -0.004 -0.001", "In -2.137 3.707 -0.001"]}, "run_times": ["r²SCAN relaxation of the perfect crystal, in the DFT code (2 atoms): 10 s on 8 vCPUs (AMD EPYC).", "r²SCAN relaxation of a fault, with single points of it and of the perfect crystal, in the DFT code (20 atoms): 141 s on 16 vCPUs (AMD EPYC).", "a search of a guest's sites and forms on the learned potential PET-MAD (240 atoms): 90 s on 16 vCPUs (AMD EPYC).", "r²SCAN runs of the wide cell without a guest, in the DFT code, 2 runs (240 atoms): 121 to 528 s each on 16 vCPUs (AMD EPYC, AMD EPYC 9755).", "r²SCAN relaxation and single point of a guest at one site, in the DFT code, 4 runs (240 atoms): 951 to 2,874 s each on 16 vCPUs (AMD EPYC 9755, Intel Xeon).", "r²SCAN relaxation and single point of a guest at one site, in the DFT code (240 atoms): 1,381 s on 32 vCPUs (Intel Xeon).", "HSE06 single points on r²SCAN's structures, in the DFT code (240 atoms): 158 s on one H100.", "PBEsol search for the perfect crystal's volume, in the DFT code (2 atoms): 4 s on 8 vCPUs (AMD EPYC).", "PBEsol single points on r²SCAN's structures, in the DFT code, 4 runs (240 atoms): 530 to 1,051 s each on 16 vCPUs (AMD EPYC 9755, Intel Xeon, Intel Xeon 6975P-C)."]}